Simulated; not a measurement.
{"material": "R-3 Pd₂₀Te₇(01-12) on F-43m InSb(110)", "family": "metals on semiconductors and insulators", "design": {"substrate": "InSb", "film": "Pd20Te7", "fit": 1}, "method": "One abrupt interface between two stoichiometric slabs in vacuum, at 0 K, with the film strained to the substrate. Indices are on the axes of each space group's standard setting. Each crystal was relaxed beforehand in r²SCAN+rVV10 in VASP. The learned potential PET-MAD ranked its faces and endings, and with D3 chose the arrangement, and but for magnetic metals and some other magnets set the film's thinning and inner displacements and each slab's far face, which DFT holds as they are. r²SCAN+rVV10 in our DFT code (PAW, 480 eV, dipole correction) relaxed up to 6 Å on each side of the interface, and the same atoms of each slab alone, for up to three pairs of endings. The values are those of the pair with the highest work of separation less the cost of its two cuts, which is the potential's less what the bare slabs gain in DFT. Band edges are those of the unstrained bulk crystals in HSE06, plus any spin–orbit shift from r²SCAN in VASP, lined up by the atoms' potentials in each slab's middle, and followed to the interface along any field there.", "check_against_measurements": {"summary": "The barriers were compared with published measurements on 249 pairs, whatever face was measured and with a pair's two barriers related by its measured gap, and were 0.45 eV off for electrons and 0.53 for holes (root mean square), with the largest misses on wide gaps. Their differences between two substrates under one metal beat predicting none, though for electrons only narrowly without the gaps of over 5 eV, but those between two metals on one substrate didn't: they were 0.44 eV off against 0.38, though 70% of those measured at 0.2 eV or more had the right sign. The works were compared with those of 62 pairs, mostly from liquid drops on ceramics or glass and then raised by 28% (the median by which the solid metals' calculated surface energies exceed their liquids' measured surface tensions), and were 0.76 J/m² too high on average, most of all on nitrides, SiC and diamond, and their differences were worse than predicting none (1.04 against 0.54 J/m²). The dipole is unchecked. Where two metals' barriers were calculated to differ by 0.65 eV or more, the measured difference was typically a third of that, so a ranking of metals is the calculation's, and may not hold in real contacts. The 25 electron barriers that were calculated at 0.6 eV or less, with 1.5 eV or more for holes, were 0.5 eV too low on average. About a fifth of the library was added after this comparison: most of its magnets, ordered alloys and semimetals, every crystal of over 24 atoms, and those with Pr, Nd or a noble gas. Eleven electron barriers with those metals, seven of them Cr's, were then 0.77 eV off, or 0.43 without Cr on BN, which was 2.2 eV too low. Three more were stopped unfinished.", "properties": {"electron barrier": {"bar": "missed, with an error in a change of substrate of 0.63 eV, against a bar of 0.40 and 1.31 for predicting no change", "least_change_taken_as_resolved": "0.65 eV"}, "hole barrier": {"bar": "missed, with an error in a change of substrate of 0.80 eV, against a bar of 0.40 and 1.71 for predicting no change", "least_change_taken_as_resolved": "0.8 eV"}}, "failed": {"a barrier's change between two metals on one substrate": "an error of 0.44 eV, against a bar of 0.40 and 0.38 for predicting no change", "work of separation": "an error in a change of 1.04 J/m², against a bar of 0.45 and 0.54 for predicting no change"}}, "known_limit": "Against measurements of liquid metals on crystals with a gap, this method's works of separation did worse than predicting no change. They are those of ideal, clean faces, and can be many times the measured ones, above all on diamond, SiC and nitrides. Our DFT code often warns that a k-mesh, which is shifted off Γ, lacks the crystal's symmetry. For 107 bulk crystals with that warning, the HSE06 gaps were within 0.1 eV of VASP's. Its effect on the slabs is untested.", "warnings": ["Only those faces of Pd₂₀Te₇ that have small cells were tried, so it may have one of lower energy.", "Nothing tests how far the two crystals would react in time, or whether this interface could be grown. Other faces, endings or oxygen contents can give very different values."], "caution": "Some of these results are doubtful; see the notes after them.", "substrate": {"formula": "InSb", "space_group": "F-43m", "lattice_lengths_A": [6.528, 6.528, 6.528], "face": "(110)", "cells_in_the_ending": 1, "outer_planes_before_relaxing": "InSb, InSb at 2.3 Å", "on_the_relaxed_bare_face": "each element's outermost atom lies at a depth of 0.0 Å for Sb and 0.8 Å for In", "hse06_gap_eV": 0.09, "r2scan_rvv10_gap_without_spin_orbit_coupling_eV": 0.09, "spin_orbit_coupling_included": true, "bare_ionisation_energy_eV": 4.59, "bare_electron_affinity_eV": 4.5}, "film": {"formula": "Pd20Te7", "space_group": "R-3", "lattice_lengths_A": [11.879, 11.879, 11.262], "face": "(01-12)", "cells_in_the_ending": 1, "outer_planes_before_relaxing": "Pd, PdTe at 0.6 Å, Pd₃Te at 1.1 Å, Pd₂ at 1.5 Å", "on_the_relaxed_bare_face": "each element's outermost atom lies at a depth of 0.0 Å for Pd and 0.3 Å for Te", "note": "The lattice lengths are the unstrained crystal's, and the bare levels the strained film's.", "bare_work_function_eV": 4.65}, "fit": "1 cell of Pd₂₀Te₇(01-12) on 3 of InSb(110), with [01-1-1] along [1-1-2], in 90.4 Å² and 141 atoms; the film is strained by +2.2% and −4.8% in the plane and +2.5% along its normal", "values": {"electron_barrier_eV": 0.01, "hole_barrier_eV": 0.08, "work_of_separation_J_per_m2": 1.59, "shortest_distance_across_A": 2.55, "interface_dipole_eV": 0.14}, "standard_errors": {"electron_barrier_eV": 0.2, "hole_barrier_eV": 0.2, "interface_dipole_eV": 0.2}, "definitions": {"electron_barrier_eV": "The substrate's conduction edge less the Fermi level.", "hole_barrier_eV": "The Fermi level less the substrate's valence edge.", "work_of_separation_J_per_m2": "The energy to part the interface into two relaxed slabs, with the film still strained.", "shortest_distance_across_A": "The shortest distance between an atom of the substrate and one of the film.", "interface_dipole_eV": "How far joining raises the film's levels against the substrate's, from where a common vacuum level puts them.", "standard_errors": "Rough allowances for tied endings, a field in a slab, charge in r²SCAN's bands or a semimetal's gap on the k-mesh. They aren't statistical, and leave out the method's own error."}, "search": ["the learned potential PET-MAD, with D3's dispersion, relaxed 96 placings of 3 pairs of endings, and has a work of separation of 1.61 J/m² for this one", "InSb ends, before relaxing and in one cell of its face, in InSb, InSb at 2.3 Å", "Pd₂₀Te₇ ends, before relaxing and in one cell of its face, in Pd, PdTe at 0.6 Å, Pd₃Te at 1.1 Å, Pd₂ at 1.5 Å"], "other_endings": ["in the same DFT with Pd₂₀Te₇ ending in PdTe, Pd₃Te at 0.6 Å, Pd₂ at 1.1 Å, Pd₃Te at 1.5 Å, which ranks 0.18 J/m² behind: electron barrier −0.07 eV, hole barrier 0.16 eV, dipole +0.33 eV and work of separation 1.36 J/m², with a bare work function of 4.76 eV for Pd₂₀Te₇ and Pd–Sb nearest across (its joined cell's furthest atom, of In, moved 1.50 Å; less sure, for charge in r²SCAN's own bands, a negative barrier and a rearranged joined cell)", "in the same DFT with Pd₂₀Te₇ ending in PdTe, Pd₂Te at 0.3 Å, Pd₂ at 0.8 Å, Pd₃Te at 1.2 Å, which ranks 0.36 J/m² behind: electron barrier −0.08 eV, hole barrier 0.17 eV, dipole +0.37 eV and work of separation 1.24 J/m², with a bare work function of 4.79 eV for Pd₂₀Te₇ and Pd–Sb nearest across (its joined cell's furthest atom, of In, moved 0.88 Å; less sure, for charge in r²SCAN's own bands and a negative barrier)"], "bonding": "shortest distance across 2.55 Å (Pd–Sb, the film's atom first); contacts within 1.17 times their covalent radii and 0.7 Å of both atoms' shortest: Pd–Sb 14.4 per nm² at 2.55–2.86 Å, Pd–In 7.7 per nm² at 2.66–2.96 Å, Te–In 2.2 per nm² at 3.07–3.25 Å", "structure": {"cell_A": [[4.616, 6.528, 0.0], [-9.231, 6.528, 0.0], [0.0, 0.0, 50.4]], "symbols": "In Sb In Sb In Sb In Sb In Sb In Sb In Sb In Sb In Sb In Sb In Sb In Sb In Sb In Sb In Sb In Sb In Sb In Sb In Sb In Sb In Sb In Sb In Sb In Sb In Sb In Sb In Sb In Sb In Sb In Sb Te Pd Te Pd Pd Pd Pd Te Pd Pd Pd Pd Te Pd Pd Pd Pd Te Pd Pd Pd Pd Te Pd Te Pd Pd Te Pd Te Pd Pd Pd Pd Te Pd Pd Pd Pd Te Pd Pd Pd Pd Te Pd Pd Pd Pd Te Pd Te Pd Pd Te Pd Te Pd Pd Pd Pd Te Pd Pd Pd Pd Te Pd Pd Pd Pd Te Pd Pd Pd Pd Te Pd Te Pd Pd", "substrate_atoms": 60, "positions_from_the_learned_potential_A": [[-2.31, 10.26, 7.67], [-4.62, 11.63, 6.85], [-4.61, 6.47, 9.35], [-2.3, 8.11, 9.45], [-2.31, 9.79, 11.72], [-4.62, 11.42, 11.72], [-4.62, 6.53, 14.03], [-2.31, 8.16, 14.03], [-2.31, 9.79, 16.34], [-4.62, 11.42, 16.34], [-4.62, 6.53, 18.65], [-2.31, 8.16, 18.65], [-2.31, 9.79, 20.95], [-4.62, 11.42, 20.95], [-4.62, 6.53, 23.26], [-2.31, 8.16, 23.26], [-2.42, 9.67, 25.71], [-4.55, 11.61, 25.68], [-4.76, 6.58, 27.48], [-1.97, 7.57, 27.7], [2.3, 3.73, 7.67], [0.0, 5.1, 6.85], [-4.61, 13.0, 9.35], [-6.92, 8.11, 9.45], [2.31, 3.26, 11.72], [-0.0, 4.9, 11.72], [0.0, 0.0, 14.03], [-6.92, 8.16, 14.03], [-6.92, 9.79, 16.34], [-0.0, 4.9, 16.34], [0.0, 0.0, 18.65], [-6.92, 8.16, 18.65], [2.31, 3.26, 20.95], [-0.0, 4.9, 20.95], [0.0, 0.0, 23.26], [-6.92, 8.16, 23.26], [2.35, 3.5, 25.36], [-0.06, 4.89, 25.57], [-0.39, 0.97, 27.3], [-6.85, 8.93, 28.03], [-2.31, 3.73, 7.67], [-4.62, 5.1, 6.85], [0.01, 6.47, 9.35], [2.31, 8.11, 9.45], [-2.31, 3.26, 11.72], [-4.62, 4.9, 11.72], [0.0, 6.53, 14.03], [-2.31, 1.63, 14.03], [-2.31, 3.26, 16.34], [-4.62, 4.9, 16.34], [0.0, 6.53, 18.65], [2.31, 8.16, 18.65], [-2.31, 3.26, 20.95], [-4.62, 4.9, 20.95], [0.0, 6.53, 23.26], [-2.31, 1.63, 23.26], [-2.34, 2.99, 25.79], [-4.67, 4.72, 25.43], [0.97, 6.93, 27.32], [-2.01, 3.58, 28.79], [-4.09, 9.72, 43.55], [-6.32, 8.41, 42.93], [0.13, 8.48, 43.33], [-7.88, 5.66, 42.74], [-0.67, 5.83, 42.99], [1.9, 6.76, 42.54], [-3.11, 7.3, 42.6], [-0.29, 1.1, 42.61], [-3.62, 4.36, 42.4], [0.77, 3.48, 42.17], [-1.81, 9.89, 42.14], [-5.76, 11.11, 41.96], [-5.44, 6.13, 41.82], [-0.75, 7.57, 40.91], [-4.63, 8.65, 40.75], [-2.92, 2.33, 40.68], [-7.66, 7.62, 40.62], [-1.44, 4.52, 40.95], [-3.5, 11.25, 40.18], [1.02, 5.52, 40.33], [3.56, 6.83, 40.06], [-3.08, 6.29, 39.84], [-6.71, 9.98, 39.8], [-4.95, 4.19, 39.84], [-2.36, 8.93, 39.44], [-0.11, 2.99, 39.24], [-5.71, 6.9, 38.78], [1.21, 7.48, 38.51], [-0.88, 5.81, 38.19], [-8.34, 6.37, 38.17], [-2.59, 3.51, 38.13], [-4.7, 9.61, 38.09], [-2.16, 10.87, 37.65], [2.12, 5.05, 37.7], [-4.31, 5.3, 37.3], [-7.42, 8.76, 37.34], [-2.82, 7.64, 37.23], [-1.14, 1.18, 37.15], [-0.27, 8.99, 36.86], [-0.24, 3.81, 36.47], [-4.81, 11.69, 36.09], [0.67, 6.46, 35.79], [-6.87, 6.52, 35.72], [-2.28, 5.4, 35.61], [-5.4, 8.86, 35.64], [-2.59, 2.58, 35.24], [-2.92, 9.81, 35.29], [-5.0, 4.55, 34.85], [2.12, 4.12, 34.81], [-1.36, 7.79, 34.78], [0.41, 1.81, 34.75], [2.98, 6.65, 34.39], [-3.98, 7.22, 34.23], [-0.4, 4.6, 33.77], [-7.34, 5.23, 33.44], [-4.81, 10.05, 33.15], [-2.99, 4.09, 33.1], [-6.48, 7.73, 33.1], [0.67, 7.31, 33.13], [-1.55, 1.91, 32.25], [-1.37, 9.41, 32.75], [0.97, 2.93, 32.25], [-2.05, 6.51, 32.39], [2.64, 5.49, 32.04], [-5.07, 5.42, 31.91], [-8.6, 6.75, 31.53], [-4.18, 7.95, 31.48], [-3.78, 3.01, 30.76], [-3.16, 10.66, 30.94], [-0.98, 4.38, 31.0], [-6.2, 9.56, 30.65], [0.19, 6.74, 30.68], [-6.32, 6.87, 29.75], [2.47, 7.49, 29.56], [0.27, 2.29, 29.59], [-1.78, 8.35, 30.19], [-5.17, 11.84, 29.66], [-3.23, 5.83, 29.67], [-5.67, 4.29, 29.36], [1.38, 4.85, 29.19], [-4.19, 8.86, 28.78]], "relaxed_positions_A": [[-2.31, 10.26, 7.67], [-4.62, 11.63, 6.85], [-4.61, 6.47, 9.35], [-2.3, 8.11, 9.45], [-2.31, 9.79, 11.72], [-4.62, 11.42, 11.72], [-4.62, 6.53, 14.03], [-2.31, 8.16, 14.03], [-2.31, 9.79, 16.34], [-4.62, 11.42, 16.34], [-4.62, 6.53, 18.65], [-2.31, 8.16, 18.65], [-2.31, 9.79, 20.95], [-4.62, 11.42, 20.95], [-4.62, 6.53, 23.26], [-2.31, 8.16, 23.26], [-2.44, 9.63, 25.76], [-4.54, 11.61, 25.69], [-4.87, 6.49, 27.48], [-1.99, 7.45, 27.66], [2.3, 3.73, 7.67], [0.0, 5.1, 6.85], [-4.61, 13.0, 9.35], [-6.92, 8.11, 9.45], [2.31, 3.26, 11.72], [0.0, 4.9, 11.72], [0.0, 0.0, 14.03], [-6.92, 8.16, 14.03], [-6.92, 9.79, 16.34], [0.0, 4.9, 16.34], [0.0, 0.0, 18.65], [-6.92, 8.16, 18.65], [2.31, 3.26, 20.95], [0.0, 4.9, 20.95], [0.0, 0.0, 23.26], [-6.92, 8.16, 23.26], [2.33, 3.52, 25.37], [-0.07, 4.94, 25.62], [-0.36, 0.97, 27.28], [-6.82, 8.88, 28.03], [-2.31, 3.73, 7.67], [-4.62, 5.1, 6.85], [0.01, 6.47, 9.35], [2.31, 8.11, 9.45], [-2.31, 3.26, 11.72], [-4.62, 4.9, 11.72], [0.0, 6.53, 14.03], [-2.31, 1.63, 14.03], [-2.31, 3.26, 16.34], [-4.62, 4.9, 16.34], [0.0, 6.53, 18.65], [2.31, 8.16, 18.65], [-2.31, 3.26, 20.95], [-4.62, 4.9, 20.95], [0.0, 6.53, 23.26], [-2.31, 1.63, 23.26], [-2.29, 3.01, 25.78], [-4.67, 4.67, 25.41], [1.02, 7.05, 27.36], [-2.04, 3.45, 28.8], [-4.12, 9.65, 43.55], [-6.34, 8.33, 42.94], [0.1, 8.41, 43.34], [-7.91, 5.59, 42.74], [-0.69, 5.76, 43.0], [1.87, 6.69, 42.55], [-3.14, 7.23, 42.61], [-0.32, 1.03, 42.62], [-3.65, 4.29, 42.4], [0.75, 3.41, 42.17], [-1.84, 9.82, 42.15], [-5.78, 11.04, 41.96], [-5.47, 6.06, 41.82], [-0.78, 7.5, 40.92], [-4.66, 8.58, 40.76], [-2.95, 2.26, 40.69], [-7.68, 7.55, 40.62], [-1.47, 4.45, 40.95], [-3.52, 11.18, 40.19], [1.0, 5.45, 40.33], [3.54, 6.76, 40.07], [-3.11, 6.22, 39.85], [-6.73, 9.91, 39.81], [-4.98, 4.12, 39.84], [-2.39, 8.86, 39.44], [-0.14, 2.92, 39.24], [-5.74, 6.82, 38.79], [1.18, 7.41, 38.52], [-0.9, 5.74, 38.19], [-8.37, 6.3, 38.17], [-2.61, 3.44, 38.14], [-4.73, 9.54, 38.1], [-2.19, 10.8, 37.65], [2.1, 4.98, 37.71], [-4.33, 5.23, 37.31], [-7.45, 8.69, 37.34], [-2.85, 7.57, 37.23], [-1.17, 1.11, 37.16], [-0.3, 8.92, 36.87], [-0.26, 3.74, 36.48], [-4.84, 11.62, 36.09], [0.64, 6.39, 35.79], [-6.9, 6.45, 35.73], [-2.31, 5.33, 35.61], [-5.43, 8.79, 35.64], [-2.62, 2.51, 35.24], [-2.95, 9.74, 35.3], [-5.03, 4.48, 34.85], [2.09, 4.05, 34.82], [-1.39, 7.72, 34.78], [0.39, 1.74, 34.76], [2.94, 6.59, 34.4], [-4.05, 7.11, 34.2], [-0.42, 4.51, 33.78], [-7.33, 5.16, 33.46], [-4.85, 9.99, 33.15], [-3.0, 4.05, 33.11], [-6.52, 7.7, 33.11], [0.66, 7.24, 33.12], [-1.55, 1.87, 32.3], [-1.39, 9.33, 32.73], [0.97, 2.91, 32.24], [-2.03, 6.49, 32.41], [2.61, 5.45, 31.98], [-5.07, 5.35, 31.91], [-8.64, 6.7, 31.59], [-4.17, 7.91, 31.49], [-3.81, 2.9, 30.78], [-3.2, 10.57, 30.97], [-1.08, 4.31, 31.0], [-6.19, 9.51, 30.61], [0.19, 6.59, 30.69], [-6.38, 6.83, 29.77], [2.51, 7.41, 29.67], [0.3, 2.23, 29.62], [-1.73, 8.28, 30.19], [-5.14, 11.8, 29.64], [-3.24, 5.82, 29.64], [-5.68, 4.26, 29.43], [1.41, 4.79, 29.12], [-4.17, 8.71, 28.75]], "largest_force_eV_per_A": 0.068}, "notes_on_the_results": {"warnings": ["r²SCAN inverts InSb's bands, at least with spin–orbit coupling, so its shifts are those of its p and s levels at Γ, which were told apart once beforehand. Its edges are less sure for that.", "The Fermi level has reached r²SCAN's own conduction band, whose carriers hold it back, so the barriers are less sure. The edges are read just behind the relaxed atoms.", "The joined cell has rearranged, moving an atom of Sb in InSb by 2.1 Å, and another search could end elsewhere."]}, "run_times": ["structure search with the learned potential PET-MAD and D3 (141 atoms): 546 s on 16 vCPUs (AMD EPYC).", "r²SCAN+rVV10 potentials and edges of a bulk crystal in our DFT code (2 atoms): 5 s on 16 vCPUs (AMD EPYC).", "HSE06 band edges of a bulk crystal in our DFT code (2 atoms): 6 s on 16 vCPUs (AMD EPYC).", "r²SCAN+rVV10 relaxation of a slab in our DFT code, 7 runs (60 to 141 atoms): 74 to 1,373 s each on 16 vCPUs (AMD EPYC, Intel Xeon).", "r²SCAN+rVV10 single point of a slab in our DFT code, 3 runs (141 atoms): 330 to 434 s each on 60 vCPUs (AMD EPYC, Intel Xeon).", "r²SCAN+rVV10 single point of a slab in our DFT code, 4 runs (60 to 81 atoms): 142 to 158 s each on 16 vCPUs (AMD EPYC, Intel Xeon)."]}